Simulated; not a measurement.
{"series": "Thermal ALD on Rh(111) with (CH3)2NNH2", "what_changes": "the metal's precursor", "about": "These values are gathered from the members' own records, and the series may have further members that aren't given here. A pair of members is compared in the methods that have both. The methods disagree on it if two put it in opposite orders, each by more than any stated margin, and it's otherwise too close to tell if one is within that margin. Signs are counted likewise. A percentage is null where the mean size is within the margin. Agreement between methods doesn't show that they're right.", "quantities": [{"quantity": "the lowest temperature at which the film grows, limited or not, in K", "methods_and_checks": ["Our own mean-field simulations of thermal ALD on one face of the film, every 25 °C from 50 to 650 °C, with rate constants from plane-wave DFT: rev-vdW-DF2's structures and vibrations, and each functional's single points. Doses are 10 Pa of the precursor for 2 s and 100 Pa of each co-reactant for 10 s. optB88-vdW is close kin to rev-vdW-DF2, and RPBE has no dispersion, which can give a molecule a false barrier to landing. The model has only the film's own surface and buries free carbon only where a quantity says so, so it can miss the decomposition that ends a real window. It assumes that by-products never return, so that an uphill cycle can run, that a dose of Si or B limits itself, and that just one layer of a compound film can react in a cycle, and mixes freely. It also assumes that H and a co-reactant's own species don't crowd the precursor's, though in DFT's layers they do. Many windows rest on that, so a note gives rev-vdW-DF2's value with shared crowding where it differs. Each cycle has its own list of steps, whose choice can change a carbon-bearing precursor's growth hundreds of times, and decide whether there is any. A full layer can jam, since a step's products need their whole size in it, which can give a false lack of growth. Growth can be very sensitive to those sizes: making one residue 7% smaller cut one cycle's a hundredfold, and giving fragments that differ only in H their own sizes, in place of one, moved some onsets by over 200 K, in several functionals alike. Growth counts as the film's where it's near its composition, the precursor doesn't go on depositing with its residues, and no one foreign solid stays favoured, with over one atom a nm² of its foreign elements on the face, through all the doses (in unlimited growth, the precursor's) of the last cycle, or of most of the last ones where they swing. One usually is after some dose, so a real film may be impure. Growth doesn't count as self-limited where a longer dose of the precursor, or of a co-reactant with Al or Zn, was found to raise the deposit steeply, to several layers. All four functionals put every checked deposition from a halide, a carbonyl or RuO4 too far uphill, by about half of its enthalpy's mean size, so a lack of growth, or etching, may be false even where they agree. This model missed our pass mark against published processes (70% of each outcome right, and temperatures within 50 K, better than guessing their median and 75% in order). So did an earlier version, whose cases guided its changes. It ran at its own doses, on flat faces, and is fitted to no case, but wasn't built blind to any. Growth counted, self-limited or not, at any temperature that the paper tried, unless one foreign solid stayed favoured. The figures are rev-vdW-DF2's. Its new cases are too few for a pass. Of 6 processes that grew the metal, it grew it in 3, but all of those are just old cases with one more dose. In 6 that grew an oxide or a nitride, it grew no metal, but nothing else either. For 7 precursors, its temperatures of decomposition were a mean 219 K from the published ones (42% of the absolute temperature; +162 K with its sign), or 120 K (23%; +40 K) if their carbon can become graphite, against 85 K for guessing their median. Many of the published ones are only upper bounds, and one is disputed. On the old cases, which are no test of the changes, it grew the metal in 19 of the 24 that did (RPBE in 4, and rev-vdW-DF2 in 2 if every adsorbate crowds every other), and wrongly in 3 of the 11 that didn't. It was off by 78 K (16%; +58 K) in 18 lowest reported temperatures of growth, against 47 K for guessing, and by 267 K (50%; +255 K) in 8 of decomposition, or 126 K (24%; +37 K) with graphite, against 86 K. Temperatures outside 50 to 650 °C count as those ends, and without graphite 9 of the 15 precursors didn't decompose below 650 °C. Most of the processes that grew the metal burn the ligands of Ru, Rh or Ir, and none confirms the model's growth from a chloride, or of a silicide or an aluminide. The model also missed our pass mark on published processes for Co, Cu, Ni, Pt, W and four nitrides, with no silicide or aluminide among them. They were listed beforehand, but the model was then changed after runs on closely related cycles, and a few weren't calculated. In rev-vdW-DF2 it grew the metal in 13 of 15 that did (7 if every adsorbate crowds every other, and 4 in RPBE), though two of those were only a Cu precursor's own decomposition. The count stayed at 13 until more of nitrogen's steps were added, which made it 14, but that came after these results had been seen, so the gain is no test. It grew the metal in just 2 of 12 more that had been set aside as poorer tests. It grew a conducting nitride in 2 of 10 that did, and only from 450 °C. Of 28 that gave an oxide, another nitride or nothing, it wrongly grew the conductor in 11 (4 with that crowding), and nothing in 14. With O₂ or O₃ as the only co-reactant, all 12 processes of Co, Cu, Ni and W really gave oxides, but it gave the metal in 7. It was off by a mean 122 K (23% of the absolute temperature; +89 K with its sign) in 11 lowest reported temperatures of growth, most of all on the nitrides, against 79 K for guessing their median. In 11 temperatures of decomposition, many only bounds and none on Cu or Ni, it was off by 264 K (51%; +264 K), or 135 K (26%; +84 K) with graphite, against 66 K. Those figures count as 650 °C the 2 that didn't grow below that, and the 7 that didn't decompose (1 with graphite)."], "members": [{"member": "Rh(C2H4)2(acac)", "note": "None up to 923 K in rev-vdW-DF2, r²SCAN+rVV10, optB88-vdW and RPBE. With shared crowding, 598 K. The cycles already deposit from 523 K in rev-vdW-DF2 (solid C), 548 K in r²SCAN+rVV10 (solid C) and 473 K in optB88-vdW (solid C), and only the favouring of that solid keeps this from counting. How much of it would form wasn't calculated. The precursor's carbon has no sink in the model's main runs, so any that stays shuts the face, and limits the growth by assumption. A lack of deposition by the precursor alone, or a window's upper end, is therefore no sign that it's stable. In the other limit, if its carbon can also become graphite with no barrier, which may be too easy, the precursor alone first goes on depositing at 150 °C in rev-vdW-DF2. Only bare C atoms and chains become graphite, so any other fragments can jam the face, and delay that by over 100 K."}, {"member": "Rh(C2H4)2Cp", "note": "None up to 923 K in rev-vdW-DF2, r²SCAN+rVV10, optB88-vdW and RPBE. With shared crowding, 748 K. The cycles already deposit from 748 K in rev-vdW-DF2 (solid C), 798 K in r²SCAN+rVV10 (solid C) and 698 K in optB88-vdW (solid C), and only the favouring of that solid keeps this from counting. How much of it would form wasn't calculated. The precursor's carbon has no sink in the model's main runs, so any that stays shuts the face, and limits the growth by assumption. A lack of deposition by the precursor alone, or a window's upper end, is therefore no sign that it's stable. In the other limit, if its carbon can also become graphite with no barrier, which may be too easy, the precursor alone first goes on depositing at 350 °C in rev-vdW-DF2. Only bare C atoms and chains become graphite, so any other fragments can jam the face, and delay that by over 100 K."}, {"member": "Rh(CH2CHCH2)(CO)2", "note": "None up to 923 K in rev-vdW-DF2, r²SCAN+rVV10, optB88-vdW and RPBE. The cycles already deposit from 473 K in rev-vdW-DF2 (solid C), 498 K in r²SCAN+rVV10 (solid C), 448 K in optB88-vdW (solid C) and 473 K in RPBE (solid C), and only the favouring of that solid keeps this from counting. How much of it would form wasn't calculated. The precursor's carbon has no sink in the model's main runs, so any that stays shuts the face, and limits the growth by assumption. A lack of deposition by the precursor alone, or a window's upper end, is therefore no sign that it's stable. In the other limit, if its carbon can also become graphite with no barrier, which may be too easy, the precursor alone first goes on depositing at 200 °C in rev-vdW-DF2. Only bare C atoms and chains become graphite, so any other fragments can jam the face, and delay that by over 100 K. At 200 °C in rev-vdW-DF2 the cycles don't settle, but swing, and their mean is given. Such swings need the model's uniform layer, and may not be real."}, {"member": "Rh(CH2CHCH2)3", "note": "None up to 923 K in rev-vdW-DF2, r²SCAN+rVV10 and optB88-vdW. With shared crowding, 523 K. The cycles already deposit from 498 K in rev-vdW-DF2 (solid C), 548 K in r²SCAN+rVV10 (solid C) and 448 K in optB88-vdW (solid C), and only the favouring of that solid keeps this from counting. How much of it would form wasn't calculated. As the precursor lands, a ligand already lets go of much of its hold on the metal, so its binding includes that, and its first barriers aren't those of the whole molecule. Whether a search finds such a form is partly chance, and can make similar precursors' binding differ by over 2 eV. The precursor's carbon has no sink in the model's main runs, so any that stays shuts the face, and limits the growth by assumption. A lack of deposition by the precursor alone, or a window's upper end, is therefore no sign that it's stable. In the other limit, if its carbon can also become graphite with no barrier, which may be too easy, the precursor alone first goes on depositing at 175 °C in rev-vdW-DF2. Only bare C atoms and chains become graphite, so any other fragments can jam the face, and delay that by over 100 K. At 200 °C in rev-vdW-DF2; 275 °C in r²SCAN+rVV10; 300 °C in RPBE the cycles don't settle, but swing, and their mean is given. Such swings need the model's uniform layer, and may not be real.", "RPBE": 598.0}, {"member": "Rh(CH2CHCHCH2)Cp", "note": "None up to 923 K in rev-vdW-DF2, r²SCAN+rVV10 and optB88-vdW. With shared crowding, 773 K. The cycles already deposit from 673 K in rev-vdW-DF2 (solid C), 723 K in r²SCAN+rVV10 (solid C) and 673 K in optB88-vdW (solid C), and only the favouring of that solid keeps this from counting. How much of it would form wasn't calculated. As the precursor lands, a ligand already lets go of much of its hold on the metal, so its binding includes that, and its first barriers aren't those of the whole molecule. Whether a search finds such a form is partly chance, and can make similar precursors' binding differ by over 2 eV. The precursor's carbon has no sink in the model's main runs, so any that stays shuts the face, and limits the growth by assumption. A lack of deposition by the precursor alone, or a window's upper end, is therefore no sign that it's stable. In the other limit, if its carbon can also become graphite with no barrier, which may be too easy, the precursor alone first goes on depositing at 450 °C in rev-vdW-DF2. Only bare C atoms and chains become graphite, so any other fragments can jam the face, and delay that by over 100 K.", "RPBE": 648.0}, {"member": "Rh(EtCp)(CO)2", "note": "None up to 923 K in rev-vdW-DF2, r²SCAN+rVV10, optB88-vdW and RPBE. The cycles already deposit from 623 K in rev-vdW-DF2 (solid C), 698 K in r²SCAN+rVV10 (solid C), 523 K in optB88-vdW (solid C) and 348 K in RPBE (solid C), and only the favouring of that solid keeps this from counting. How much of it would form wasn't calculated. The precursor's carbon has no sink in the model's main runs, so any that stays shuts the face, and limits the growth by assumption. A lack of deposition by the precursor alone, or a window's upper end, is therefore no sign that it's stable. In the other limit, if its carbon can also become graphite with no barrier, which may be too easy, the precursor alone first goes on depositing at 325 °C in rev-vdW-DF2. Only bare C atoms and chains become graphite, so any other fragments can jam the face, and delay that by over 100 K. Growth counts as self-limited at 125 °C in RPBE, though it's unlimited at a lower temperature. Only thresholds tell the two apart, so it may still rise in step with the dose. Growth counts as self-limited at 500 °C in rev-vdW-DF2, but may not be saturated, since at up to 100 K less the deposit rises steeply with a longer dose."}, {"member": "Rh(EtCp)(chd)", "note": "None up to 923 K in rev-vdW-DF2, r²SCAN+rVV10, optB88-vdW and RPBE. With shared crowding, 723 K. The cycles already deposit from 648 K in rev-vdW-DF2 (solid C), 698 K in r²SCAN+rVV10 (solid C) and 648 K in optB88-vdW (solid C), and only the favouring of that solid keeps this from counting. How much of it would form wasn't calculated. The precursor's carbon has no sink in the model's main runs, so any that stays shuts the face, and limits the growth by assumption. A lack of deposition by the precursor alone, or a window's upper end, is therefore no sign that it's stable. In the other limit, if its carbon can also become graphite with no barrier, which may be too easy, the precursor alone first goes on depositing at 325 °C in rev-vdW-DF2. Only bare C atoms and chains become graphite, so any other fragments can jam the face, and delay that by over 100 K."}, {"member": "Rh(EtCp)(cod)", "note": "None up to 923 K in rev-vdW-DF2, r²SCAN+rVV10, optB88-vdW and RPBE. With shared crowding, 773 K. The cycles already deposit from 698 K in rev-vdW-DF2 (solid C), 748 K in r²SCAN+rVV10 (solid C) and 723 K in optB88-vdW (solid C), and only the favouring of that solid keeps this from counting. How much of it would form wasn't calculated. The precursor's carbon has no sink in the model's main runs, so any that stays shuts the face, and limits the growth by assumption. A lack of deposition by the precursor alone, or a window's upper end, is therefore no sign that it's stable. In the other limit, if its carbon can also become graphite with no barrier, which may be too easy, the precursor alone first goes on depositing at 325 °C in rev-vdW-DF2. Only bare C atoms and chains become graphite, so any other fragments can jam the face, and delay that by over 100 K."}, {"member": "Rh(Me-amd)(CO)2", "note": "None up to 923 K in rev-vdW-DF2, r²SCAN+rVV10 and optB88-vdW. The cycles already deposit from 548 K in rev-vdW-DF2 (solid C), 573 K in r²SCAN+rVV10 (solid C), 548 K in optB88-vdW (solid C) and 348 K in RPBE (solid C), and only the favouring of that solid keeps this from counting. How much of it would form wasn't calculated. At 325 to 350 °C in RPBE the deposit rises in step with the precursor's dose, though the precursor alone deposits almost nothing. That run has only the shared steps, and may crowd the precursor's own O, N or Si differently, so either result may be false. The precursor's carbon has no sink in the model's main runs, so any that stays shuts the face, and limits the growth by assumption. A lack of deposition by the precursor alone, or a window's upper end, is therefore no sign that it's stable. In the other limit, if its carbon can also become graphite with no barrier, which may be too easy, the precursor alone first goes on depositing at 275 °C in rev-vdW-DF2. Only bare C atoms and chains become graphite, so any other fragments can jam the face, and delay that by over 100 K. Growth counts as self-limited at 300 °C in rev-vdW-DF2; 150 to 275 °C in RPBE, though it's unlimited at a lower temperature. Only thresholds tell the two apart, so it may still rise in step with the dose.", "RPBE": 498.0}, {"member": "Rh(MeCp)(chd)", "note": "None up to 923 K in rev-vdW-DF2, r²SCAN+rVV10, optB88-vdW and RPBE. With shared crowding, 798 K. The cycles already deposit from 723 K in rev-vdW-DF2 (solid C), 798 K in r²SCAN+rVV10 (solid C) and 673 K in optB88-vdW (solid C), and only the favouring of that solid keeps this from counting. How much of it would form wasn't calculated. The precursor's carbon has no sink in the model's main runs, so any that stays shuts the face, and limits the growth by assumption. A lack of deposition by the precursor alone, or a window's upper end, is therefore no sign that it's stable. In the other limit, if its carbon can also become graphite with no barrier, which may be too easy, the precursor alone first goes on depositing at 375 °C in rev-vdW-DF2. Only bare C atoms and chains become graphite, so any other fragments can jam the face, and delay that by over 100 K."}, {"member": "Rh(acac)(CO)2", "note": "None up to 923 K in rev-vdW-DF2, r²SCAN+rVV10 and optB88-vdW. With shared crowding, 523 K. The cycles already deposit from 448 K in rev-vdW-DF2 (solid C), 523 K in r²SCAN+rVV10 (solid C), 423 K in optB88-vdW (solid C) and 523 K in RPBE (solid C), and only the favouring of that solid keeps this from counting. How much of it would form wasn't calculated. The precursor's carbon has no sink in the model's main runs, so any that stays shuts the face, and limits the growth by assumption. A lack of deposition by the precursor alone, or a window's upper end, is therefore no sign that it's stable. In the other limit, if its carbon can also become graphite with no barrier, which may be too easy, the precursor alone first goes on depositing at 150 °C in rev-vdW-DF2. Only bare C atoms and chains become graphite, so any other fragments can jam the face, and delay that by over 100 K.", "RPBE": 573.0}, {"member": "Rh(acac)(cod)", "note": "None up to 923 K in rev-vdW-DF2, r²SCAN+rVV10, optB88-vdW and RPBE. With shared crowding, 773 K. The cycles already deposit from 748 K in rev-vdW-DF2 (solid C), 798 K in r²SCAN+rVV10 (solid C) and 673 K in optB88-vdW (solid C), and only the favouring of that solid keeps this from counting. How much of it would form wasn't calculated. The precursor's carbon has no sink in the model's main runs, so any that stays shuts the face, and limits the growth by assumption. A lack of deposition by the precursor alone, or a window's upper end, is therefore no sign that it's stable. In the other limit, if its carbon can also become graphite with no barrier, which may be too easy, the precursor alone first goes on depositing at 375 °C in rev-vdW-DF2. Only bare C atoms and chains become graphite, so any other fragments can jam the face, and delay that by over 100 K."}, {"member": "Rh(acac)3", "note": "None up to 923 K in rev-vdW-DF2, r²SCAN+rVV10, optB88-vdW and RPBE. With shared crowding, 673 K. The cycles already deposit from 673 K in rev-vdW-DF2 (solid C), 648 K in r²SCAN+rVV10 (solid C) and 598 K in optB88-vdW (solid C), and only the favouring of that solid keeps this from counting. How much of it would form wasn't calculated. The precursor's carbon has no sink in the model's main runs, so any that stays shuts the face, and limits the growth by assumption. A lack of deposition by the precursor alone, or a window's upper end, is therefore no sign that it's stable. In the other limit, if its carbon can also become graphite with no barrier, which may be too easy, the precursor alone first goes on depositing at 225 °C in rev-vdW-DF2. Only bare C atoms and chains become graphite, so any other fragments can jam the face, and delay that by over 100 K."}, {"member": "Rh(cod)Cp", "note": "None up to 923 K in rev-vdW-DF2, r²SCAN+rVV10, optB88-vdW and RPBE. With shared crowding, 748 K. The cycles already deposit from 748 K in rev-vdW-DF2 (solid C), 823 K in r²SCAN+rVV10 (solid C) and 673 K in optB88-vdW (solid C), and only the favouring of that solid keeps this from counting. How much of it would form wasn't calculated. The precursor's carbon has no sink in the model's main runs, so any that stays shuts the face, and limits the growth by assumption. A lack of deposition by the precursor alone, or a window's upper end, is therefore no sign that it's stable. In the other limit, if its carbon can also become graphite with no barrier, which may be too easy, the precursor alone first goes on depositing at 375 °C in rev-vdW-DF2. Only bare C atoms and chains become graphite, so any other fragments can jam the face, and delay that by over 100 K."}, {"member": "Rh(hfac)(CO)2", "note": "None up to 923 K in r²SCAN+rVV10 and optB88-vdW. With shared crowding, 698 K. The cycles already deposit from 523 K in rev-vdW-DF2 (solid C), 523 K in r²SCAN+rVV10 (solid C) and 448 K in optB88-vdW (solid C), and only the favouring of that solid keeps this from counting. How much of it would form wasn't calculated. The precursor's carbon has no sink in the model's main runs, so any that stays shuts the face, and limits the growth by assumption. A lack of deposition by the precursor alone, or a window's upper end, is therefore no sign that it's stable. In the other limit, if its carbon can also become graphite with no barrier, which may be too easy, the precursor alone still stops up to 650 °C in rev-vdW-DF2. Other residues, or fragments that don't reach bare C, can still shut the face, so that is no sign of stability either. ", "rev-vdW-DF2": 723.0, "RPBE": 548.0}, {"member": "RhCl3", "note": "None up to 923 K in rev-vdW-DF2, r²SCAN+rVV10 and optB88-vdW. With shared crowding, 498 K. The cycles already deposit from 498 K in rev-vdW-DF2 (solid C), 548 K in r²SCAN+rVV10 (solid C) and 523 K in optB88-vdW (solid C), and only the favouring of that solid keeps this from counting. How much of it would form wasn't calculated. In rev-vdW-DF2, if it is as volatile as RhI3, RhCl3's dose is over 10,000 times its vapour pressure at 50 to 575 °C, so it would probably just condense there. The model doesn't let it, so any growth there may be false. Growth counts as self-limited at 300 °C in r²SCAN+rVV10, though it's unlimited at a lower temperature. Only thresholds tell the two apart, so it may still rise in step with the dose.", "RPBE": 423.0}, {"member": "RhCp(CO)2", "note": "None up to 923 K in rev-vdW-DF2, r²SCAN+rVV10 and optB88-vdW. With shared crowding, 823 K. The cycles already deposit from 723 K in rev-vdW-DF2 (solid C), 823 K in r²SCAN+rVV10 (solid C), 673 K in optB88-vdW (solid C) and 648 K in RPBE (solid C), and only the favouring of that solid keeps this from counting. How much of it would form wasn't calculated. The precursor's carbon has no sink in the model's main runs, so any that stays shuts the face, and limits the growth by assumption. A lack of deposition by the precursor alone, or a window's upper end, is therefore no sign that it's stable. In the other limit, if its carbon can also become graphite with no barrier, which may be too easy, the precursor alone first goes on depositing at 400 °C in rev-vdW-DF2. Only bare C atoms and chains become graphite, so any other fragments can jam the face, and delay that by over 100 K. At 400 °C in rev-vdW-DF2; 400 °C in optB88-vdW; 525 °C in RPBE the cycles don't settle, but swing, and their mean is given. Such swings need the model's uniform layer, and may not be real.", "RPBE": 798.0}, {"member": "RhF6", "note": "None up to 923 K in rev-vdW-DF2, r²SCAN+rVV10, optB88-vdW and RPBE. RhF4 or RhF5 leaves as fast as its vapour pressure in the model allows at 100 °C in rev-vdW-DF2; 150 °C in r²SCAN+rVV10; 150 °C in optB88-vdW. That rate is an upper bound, and the pressure can be several powers of ten off, so any etching, onset or end of growth there is unsure. Up to 400 °C the film is etched as RhF4 in only some functionals (325 to 375 °C in RPBE), so that may be their error. Up to 400 °C the film is etched as RhF5 in only some functionals (400 °C in RPBE), so that may be their error. Near or below the simulated amounts of F*, DFT's layers rebuild the face or react, so their saturation is unsure, and a real face may go on reacting."}, {"member": "RhH(CO)4", "note": "None up to 923 K in rev-vdW-DF2 and r²SCAN+rVV10. How much of it would form wasn't calculated. The precursor's carbon has no sink in the model's main runs, so any that stays shuts the face, and limits the growth by assumption. A lack of deposition by the precursor alone, or a window's upper end, is therefore no sign that it's stable. In the other limit, if its carbon can also become graphite with no barrier, which may be too easy, the precursor alone first goes on depositing at 75 °C in rev-vdW-DF2. Only bare C atoms and chains become graphite, so any other fragments can jam the face, and delay that by over 100 K.", "optB88-vdW": 748.0, "RPBE": 498.0}, {"member": "RhH(PF3)4", "note": "None up to 923 K in rev-vdW-DF2, r²SCAN+rVV10, optB88-vdW and RPBE. The cycles already deposit from 398 K in r²SCAN+rVV10 (solid C), and only the favouring of that solid keeps this from counting. How much of it would form wasn't calculated."}, {"member": "[RhCl(CO)2]2", "note": "None up to 923 K in rev-vdW-DF2, r²SCAN+rVV10 and optB88-vdW. With shared crowding, 523 K. The cycles already deposit from 473 K in rev-vdW-DF2 (solid C), 523 K in r²SCAN+rVV10 (solid C) and 473 K in optB88-vdW (solid C), and only the favouring of that solid keeps this from counting. How much of it would form wasn't calculated. The precursor's carbon has no sink in the model's main runs, so any that stays shuts the face, and limits the growth by assumption. A lack of deposition by the precursor alone, or a window's upper end, is therefore no sign that it's stable. In the other limit, if its carbon can also become graphite with no barrier, which may be too easy, the precursor alone first goes on depositing at 250 °C in rev-vdW-DF2. Only bare C atoms and chains become graphite, so any other fragments can jam the face, and delay that by over 100 K. RhCl3 (which is assumed to be as volatile as RhI3) leaves as fast as its vapour pressure in the model allows at 475 to 650 °C in rev-vdW-DF2; 550 to 650 °C in r²SCAN+rVV10; 525 to 650 °C in optB88-vdW. That rate is an upper bound, and the pressure can be several powers of ten off, so any etching, onset or end of growth there is unsure. ", "RPBE": 423.0}, {"member": "[RhCl(PF3)2]2", "note": "None up to 923 K in rev-vdW-DF2, r²SCAN+rVV10 and optB88-vdW. With shared crowding, 548 K. The cycles already deposit from 473 K in rev-vdW-DF2 (solid C), 473 K in r²SCAN+rVV10 (solid C) and 473 K in optB88-vdW (solid C), and only the favouring of that solid keeps this from counting. How much of it would form wasn't calculated. RhCl3 (which is assumed to be as volatile as RhI3) leaves as fast as its vapour pressure in the model allows at 550 to 625 °C in r²SCAN+rVV10; 525 °C in optB88-vdW. That rate is an upper bound, and the pressure can be several powers of ten off, so any etching, onset or end of growth there is unsure.", "RPBE": 548.0}]}, {"quantity": "the lowest temperature at which the precursor by itself goes on depositing its metal, or a carbide, nitride, oxide or phosphide of it, in K", "methods_and_checks": ["Our own mean-field simulations of thermal ALD on one face of the film, every 25 °C from 50 to 650 °C, with rate constants from plane-wave DFT: rev-vdW-DF2's structures and vibrations, and each functional's single points. Doses are 10 Pa of the precursor for 2 s and 100 Pa of each co-reactant for 10 s. optB88-vdW is close kin to rev-vdW-DF2, and RPBE has no dispersion, which can give a molecule a false barrier to landing. The model has only the film's own surface and buries free carbon only where a quantity says so, so it can miss the decomposition that ends a real window. It assumes that by-products never return, so that an uphill cycle can run, that a dose of Si or B limits itself, and that just one layer of a compound film can react in a cycle, and mixes freely. It also assumes that H and a co-reactant's own species don't crowd the precursor's, though in DFT's layers they do. Many windows rest on that, so a note gives rev-vdW-DF2's value with shared crowding where it differs. Each cycle has its own list of steps, whose choice can change a carbon-bearing precursor's growth hundreds of times, and decide whether there is any. A full layer can jam, since a step's products need their whole size in it, which can give a false lack of growth. Growth can be very sensitive to those sizes: making one residue 7% smaller cut one cycle's a hundredfold, and giving fragments that differ only in H their own sizes, in place of one, moved some onsets by over 200 K, in several functionals alike. Growth counts as the film's where it's near its composition, the precursor doesn't go on depositing with its residues, and no one foreign solid stays favoured, with over one atom a nm² of its foreign elements on the face, through all the doses (in unlimited growth, the precursor's) of the last cycle, or of most of the last ones where they swing. One usually is after some dose, so a real film may be impure. Growth doesn't count as self-limited where a longer dose of the precursor, or of a co-reactant with Al or Zn, was found to raise the deposit steeply, to several layers. All four functionals put every checked deposition from a halide, a carbonyl or RuO4 too far uphill, by about half of its enthalpy's mean size, so a lack of growth, or etching, may be false even where they agree. This model missed our pass mark against published processes (70% of each outcome right, and temperatures within 50 K, better than guessing their median and 75% in order). So did an earlier version, whose cases guided its changes. It ran at its own doses, on flat faces, and is fitted to no case, but wasn't built blind to any. Growth counted, self-limited or not, at any temperature that the paper tried, unless one foreign solid stayed favoured. The figures are rev-vdW-DF2's. Its new cases are too few for a pass. Of 6 processes that grew the metal, it grew it in 3, but all of those are just old cases with one more dose. In 6 that grew an oxide or a nitride, it grew no metal, but nothing else either. For 7 precursors, its temperatures of decomposition were a mean 219 K from the published ones (42% of the absolute temperature; +162 K with its sign), or 120 K (23%; +40 K) if their carbon can become graphite, against 85 K for guessing their median. Many of the published ones are only upper bounds, and one is disputed. On the old cases, which are no test of the changes, it grew the metal in 19 of the 24 that did (RPBE in 4, and rev-vdW-DF2 in 2 if every adsorbate crowds every other), and wrongly in 3 of the 11 that didn't. It was off by 78 K (16%; +58 K) in 18 lowest reported temperatures of growth, against 47 K for guessing, and by 267 K (50%; +255 K) in 8 of decomposition, or 126 K (24%; +37 K) with graphite, against 86 K. Temperatures outside 50 to 650 °C count as those ends, and without graphite 9 of the 15 precursors didn't decompose below 650 °C. Most of the processes that grew the metal burn the ligands of Ru, Rh or Ir, and none confirms the model's growth from a chloride, or of a silicide or an aluminide. The model also missed our pass mark on published processes for Co, Cu, Ni, Pt, W and four nitrides, with no silicide or aluminide among them. They were listed beforehand, but the model was then changed after runs on closely related cycles, and a few weren't calculated. In rev-vdW-DF2 it grew the metal in 13 of 15 that did (7 if every adsorbate crowds every other, and 4 in RPBE), though two of those were only a Cu precursor's own decomposition. The count stayed at 13 until more of nitrogen's steps were added, which made it 14, but that came after these results had been seen, so the gain is no test. It grew the metal in just 2 of 12 more that had been set aside as poorer tests. It grew a conducting nitride in 2 of 10 that did, and only from 450 °C. Of 28 that gave an oxide, another nitride or nothing, it wrongly grew the conductor in 11 (4 with that crowding), and nothing in 14. With O₂ or O₃ as the only co-reactant, all 12 processes of Co, Cu, Ni and W really gave oxides, but it gave the metal in 7. It was off by a mean 122 K (23% of the absolute temperature; +89 K with its sign) in 11 lowest reported temperatures of growth, most of all on the nitrides, against 79 K for guessing their median. In 11 temperatures of decomposition, many only bounds and none on Cu or Ni, it was off by 264 K (51%; +264 K), or 135 K (26%; +84 K) with graphite, against 66 K. Those figures count as 650 °C the 2 that didn't grow below that, and the 7 that didn't decompose (1 with graphite)."], "members": [{"member": "Rh(C2H4)2(acac)", "note": "No temperature can be given in rev-vdW-DF2, r²SCAN+rVV10, optB88-vdW and RPBE. The precursor's carbon has no sink in the model's main runs, so any that stays shuts the face, and limits the growth by assumption. A lack of deposition by the precursor alone, or a window's upper end, is therefore no sign that it's stable. In the other limit, if its carbon can also become graphite with no barrier, which may be too easy, the precursor alone first goes on depositing at 150 °C in rev-vdW-DF2. Only bare C atoms and chains become graphite, so any other fragments can jam the face, and delay that by over 100 K."}, {"member": "Rh(C2H4)2Cp", "note": "No temperature can be given in rev-vdW-DF2, r²SCAN+rVV10, optB88-vdW and RPBE. The precursor's carbon has no sink in the model's main runs, so any that stays shuts the face, and limits the growth by assumption. A lack of deposition by the precursor alone, or a window's upper end, is therefore no sign that it's stable. In the other limit, if its carbon can also become graphite with no barrier, which may be too easy, the precursor alone first goes on depositing at 350 °C in rev-vdW-DF2. Only bare C atoms and chains become graphite, so any other fragments can jam the face, and delay that by over 100 K."}, {"member": "Rh(CH2CHCH2)(CO)2", "note": "With shared crowding, 473 K. The precursor's carbon has no sink in the model's main runs, so any that stays shuts the face, and limits the growth by assumption. A lack of deposition by the precursor alone, or a window's upper end, is therefore no sign that it's stable. In the other limit, if its carbon can also become graphite with no barrier, which may be too easy, the precursor alone first goes on depositing at 200 °C in rev-vdW-DF2. Only bare C atoms and chains become graphite, so any other fragments can jam the face, and delay that by over 100 K.", "rev-vdW-DF2": 498.0, "r²SCAN+rVV10": 498.0, "optB88-vdW": 473.0, "RPBE": 473.0}, {"member": "Rh(CH2CHCH2)3", "note": "No temperature can be given in RPBE. With shared crowding, 698 K. As the precursor lands, a ligand already lets go of much of its hold on the metal, so its binding includes that, and its first barriers aren't those of the whole molecule. Whether a search finds such a form is partly chance, and can make similar precursors' binding differ by over 2 eV. The precursor's carbon has no sink in the model's main runs, so any that stays shuts the face, and limits the growth by assumption. A lack of deposition by the precursor alone, or a window's upper end, is therefore no sign that it's stable. In the other limit, if its carbon can also become graphite with no barrier, which may be too easy, the precursor alone first goes on depositing at 175 °C in rev-vdW-DF2. Only bare C atoms and chains become graphite, so any other fragments can jam the face, and delay that by over 100 K.", "rev-vdW-DF2": 673.0, "r²SCAN+rVV10": 698.0, "optB88-vdW": 573.0}, {"member": "Rh(CH2CHCHCH2)Cp", "note": "No temperature can be given in RPBE. As the precursor lands, a ligand already lets go of much of its hold on the metal, so its binding includes that, and its first barriers aren't those of the whole molecule. Whether a search finds such a form is partly chance, and can make similar precursors' binding differ by over 2 eV. The precursor's carbon has no sink in the model's main runs, so any that stays shuts the face, and limits the growth by assumption. A lack of deposition by the precursor alone, or a window's upper end, is therefore no sign that it's stable. In the other limit, if its carbon can also become graphite with no barrier, which may be too easy, the precursor alone first goes on depositing at 450 °C in rev-vdW-DF2. Only bare C atoms and chains become graphite, so any other fragments can jam the face, and delay that by over 100 K.", "rev-vdW-DF2": 823.0, "r²SCAN+rVV10": 848.0, "optB88-vdW": 798.0}, {"member": "Rh(EtCp)(CO)2", "note": "With shared crowding, 673 K. The precursor's carbon has no sink in the model's main runs, so any that stays shuts the face, and limits the growth by assumption. A lack of deposition by the precursor alone, or a window's upper end, is therefore no sign that it's stable. In the other limit, if its carbon can also become graphite with no barrier, which may be too easy, the precursor alone first goes on depositing at 325 °C in rev-vdW-DF2. Only bare C atoms and chains become graphite, so any other fragments can jam the face, and delay that by over 100 K.", "rev-vdW-DF2": 773.0, "r²SCAN+rVV10": 823.0, "optB88-vdW": 673.0, "RPBE": 348.0}, {"member": "Rh(EtCp)(chd)", "note": "No temperature can be given in rev-vdW-DF2, r²SCAN+rVV10, optB88-vdW and RPBE. The precursor's carbon has no sink in the model's main runs, so any that stays shuts the face, and limits the growth by assumption. A lack of deposition by the precursor alone, or a window's upper end, is therefore no sign that it's stable. In the other limit, if its carbon can also become graphite with no barrier, which may be too easy, the precursor alone first goes on depositing at 325 °C in rev-vdW-DF2. Only bare C atoms and chains become graphite, so any other fragments can jam the face, and delay that by over 100 K."}, {"member": "Rh(EtCp)(cod)", "note": "No temperature can be given in rev-vdW-DF2, r²SCAN+rVV10, optB88-vdW and RPBE. The precursor's carbon has no sink in the model's main runs, so any that stays shuts the face, and limits the growth by assumption. A lack of deposition by the precursor alone, or a window's upper end, is therefore no sign that it's stable. In the other limit, if its carbon can also become graphite with no barrier, which may be too easy, the precursor alone first goes on depositing at 325 °C in rev-vdW-DF2. Only bare C atoms and chains become graphite, so any other fragments can jam the face, and delay that by over 100 K."}, {"member": "Rh(Me-amd)(CO)2", "note": "At 325 to 350 °C in RPBE the deposit rises in step with the precursor's dose, though the precursor alone deposits almost nothing. That run has only the shared steps, and may crowd the precursor's own O, N or Si differently, so either result may be false. The precursor's carbon has no sink in the model's main runs, so any that stays shuts the face, and limits the growth by assumption. A lack of deposition by the precursor alone, or a window's upper end, is therefore no sign that it's stable. In the other limit, if its carbon can also become graphite with no barrier, which may be too easy, the precursor alone first goes on depositing at 275 °C in rev-vdW-DF2. Only bare C atoms and chains become graphite, so any other fragments can jam the face, and delay that by over 100 K.", "rev-vdW-DF2": 548.0, "r²SCAN+rVV10": 573.0, "optB88-vdW": 548.0, "RPBE": 373.0}, {"member": "Rh(MeCp)(chd)", "note": "No temperature can be given in rev-vdW-DF2, r²SCAN+rVV10 and RPBE. The precursor's carbon has no sink in the model's main runs, so any that stays shuts the face, and limits the growth by assumption. A lack of deposition by the precursor alone, or a window's upper end, is therefore no sign that it's stable. In the other limit, if its carbon can also become graphite with no barrier, which may be too easy, the precursor alone first goes on depositing at 375 °C in rev-vdW-DF2. Only bare C atoms and chains become graphite, so any other fragments can jam the face, and delay that by over 100 K.", "optB88-vdW": 848.0}, {"member": "Rh(acac)(CO)2", "note": "No temperature can be given in RPBE. The precursor's carbon has no sink in the model's main runs, so any that stays shuts the face, and limits the growth by assumption. A lack of deposition by the precursor alone, or a window's upper end, is therefore no sign that it's stable. In the other limit, if its carbon can also become graphite with no barrier, which may be too easy, the precursor alone first goes on depositing at 150 °C in rev-vdW-DF2. Only bare C atoms and chains become graphite, so any other fragments can jam the face, and delay that by over 100 K.", "rev-vdW-DF2": 523.0, "r²SCAN+rVV10": 548.0, "optB88-vdW": 473.0}, {"member": "Rh(acac)(cod)", "note": "No temperature can be given in rev-vdW-DF2, r²SCAN+rVV10, optB88-vdW and RPBE. The precursor's carbon has no sink in the model's main runs, so any that stays shuts the face, and limits the growth by assumption. A lack of deposition by the precursor alone, or a window's upper end, is therefore no sign that it's stable. In the other limit, if its carbon can also become graphite with no barrier, which may be too easy, the precursor alone first goes on depositing at 375 °C in rev-vdW-DF2. Only bare C atoms and chains become graphite, so any other fragments can jam the face, and delay that by over 100 K."}, {"member": "Rh(acac)3", "note": "No temperature can be given in rev-vdW-DF2, r²SCAN+rVV10, optB88-vdW and RPBE. The precursor's carbon has no sink in the model's main runs, so any that stays shuts the face, and limits the growth by assumption. A lack of deposition by the precursor alone, or a window's upper end, is therefore no sign that it's stable. In the other limit, if its carbon can also become graphite with no barrier, which may be too easy, the precursor alone first goes on depositing at 225 °C in rev-vdW-DF2. Only bare C atoms and chains become graphite, so any other fragments can jam the face, and delay that by over 100 K."}, {"member": "Rh(cod)Cp", "note": "No temperature can be given in rev-vdW-DF2, r²SCAN+rVV10, optB88-vdW and RPBE. The precursor's carbon has no sink in the model's main runs, so any that stays shuts the face, and limits the growth by assumption. A lack of deposition by the precursor alone, or a window's upper end, is therefore no sign that it's stable. In the other limit, if its carbon can also become graphite with no barrier, which may be too easy, the precursor alone first goes on depositing at 375 °C in rev-vdW-DF2. Only bare C atoms and chains become graphite, so any other fragments can jam the face, and delay that by over 100 K."}, {"member": "Rh(hfac)(CO)2", "note": "No temperature can be given in rev-vdW-DF2, r²SCAN+rVV10, optB88-vdW and RPBE. The precursor's carbon has no sink in the model's main runs, so any that stays shuts the face, and limits the growth by assumption. A lack of deposition by the precursor alone, or a window's upper end, is therefore no sign that it's stable. In the other limit, if its carbon can also become graphite with no barrier, which may be too easy, the precursor alone still stops up to 650 °C in rev-vdW-DF2. Other residues, or fragments that don't reach bare C, can still shut the face, so that is no sign of stability either."}, {"member": "RhCl3", "note": "In rev-vdW-DF2, if it is as volatile as RhI3, RhCl3's dose is over 10,000 times its vapour pressure at 50 to 575 °C, so it would probably just condense there. The model doesn't let it, so any growth there may be false.", "rev-vdW-DF2": 523.0, "r²SCAN+rVV10": 573.0, "optB88-vdW": 523.0, "RPBE": 423.0}, {"member": "RhCp(CO)2", "note": "No temperature can be given in rev-vdW-DF2, r²SCAN+rVV10, optB88-vdW and RPBE. The precursor's carbon has no sink in the model's main runs, so any that stays shuts the face, and limits the growth by assumption. A lack of deposition by the precursor alone, or a window's upper end, is therefore no sign that it's stable. In the other limit, if its carbon can also become graphite with no barrier, which may be too easy, the precursor alone first goes on depositing at 400 °C in rev-vdW-DF2. Only bare C atoms and chains become graphite, so any other fragments can jam the face, and delay that by over 100 K."}, {"member": "RhF6", "note": "None up to 923 K in rev-vdW-DF2, r²SCAN+rVV10, optB88-vdW and RPBE. RhF4 or RhF5 leaves as fast as its vapour pressure in the model allows at 100 °C in rev-vdW-DF2; 150 °C in r²SCAN+rVV10; 150 °C in optB88-vdW. That rate is an upper bound, and the pressure can be several powers of ten off, so any etching, onset or end of growth there is unsure. Near or below the simulated amounts of F*, DFT's layers rebuild the face or react, so their saturation is unsure, and a real face may go on reacting."}, {"member": "RhH(CO)4", "note": "Perhaps lower in optB88-vdW and RPBE. The precursor's carbon has no sink in the model's main runs, so any that stays shuts the face, and limits the growth by assumption. A lack of deposition by the precursor alone, or a window's upper end, is therefore no sign that it's stable. In the other limit, if its carbon can also become graphite with no barrier, which may be too easy, the precursor alone first goes on depositing at 75 °C in rev-vdW-DF2. Only bare C atoms and chains become graphite, so any other fragments can jam the face, and delay that by over 100 K.", "rev-vdW-DF2": 348.0, "r²SCAN+rVV10": 373.0}, {"member": "RhH(PF3)4", "note": "None up to 923 K in RPBE. Perhaps lower in rev-vdW-DF2, r²SCAN+rVV10 and optB88-vdW."}, {"member": "[RhCl(CO)2]2", "note": "The precursor's carbon has no sink in the model's main runs, so any that stays shuts the face, and limits the growth by assumption. A lack of deposition by the precursor alone, or a window's upper end, is therefore no sign that it's stable. In the other limit, if its carbon can also become graphite with no barrier, which may be too easy, the precursor alone first goes on depositing at 250 °C in rev-vdW-DF2. Only bare C atoms and chains become graphite, so any other fragments can jam the face, and delay that by over 100 K. RhCl3 (which is assumed to be as volatile as RhI3) leaves as fast as its vapour pressure in the model allows at 475 to 650 °C in rev-vdW-DF2; 550 to 650 °C in r²SCAN+rVV10; 525 to 650 °C in optB88-vdW. That rate is an upper bound, and the pressure can be several powers of ten off, so any etching, onset or end of growth there is unsure.", "rev-vdW-DF2": 523.0, "r²SCAN+rVV10": 573.0, "optB88-vdW": 523.0, "RPBE": 423.0}, {"member": "[RhCl(PF3)2]2", "note": "RhCl3 (which is assumed to be as volatile as RhI3) leaves as fast as its vapour pressure in the model allows at 550 to 625 °C in r²SCAN+rVV10; 525 °C in optB88-vdW. That rate is an upper bound, and the pressure can be several powers of ten off, so any etching, onset or end of growth there is unsure.", "rev-vdW-DF2": 648.0, "r²SCAN+rVV10": 698.0, "optB88-vdW": 623.0, "RPBE": 548.0}]}, {"quantity": "the lowest temperature at which one dose of the precursor by itself leaves a C atom a nm² in broken ligands, in K", "methods_and_checks": ["Our own mean-field simulations of thermal ALD on one face of the film, every 25 °C from 50 to 650 °C, with rate constants from plane-wave DFT: rev-vdW-DF2's structures and vibrations, and each functional's single points. Doses are 10 Pa of the precursor for 2 s and 100 Pa of each co-reactant for 10 s. optB88-vdW is close kin to rev-vdW-DF2, and RPBE has no dispersion, which can give a molecule a false barrier to landing. The model has only the film's own surface and buries free carbon only where a quantity says so, so it can miss the decomposition that ends a real window. It assumes that by-products never return, so that an uphill cycle can run, that a dose of Si or B limits itself, and that just one layer of a compound film can react in a cycle, and mixes freely. It also assumes that H and a co-reactant's own species don't crowd the precursor's, though in DFT's layers they do. Many windows rest on that, so a note gives rev-vdW-DF2's value with shared crowding where it differs. Each cycle has its own list of steps, whose choice can change a carbon-bearing precursor's growth hundreds of times, and decide whether there is any. A full layer can jam, since a step's products need their whole size in it, which can give a false lack of growth. Growth can be very sensitive to those sizes: making one residue 7% smaller cut one cycle's a hundredfold, and giving fragments that differ only in H their own sizes, in place of one, moved some onsets by over 200 K, in several functionals alike. Growth counts as the film's where it's near its composition, the precursor doesn't go on depositing with its residues, and no one foreign solid stays favoured, with over one atom a nm² of its foreign elements on the face, through all the doses (in unlimited growth, the precursor's) of the last cycle, or of most of the last ones where they swing. One usually is after some dose, so a real film may be impure. Growth doesn't count as self-limited where a longer dose of the precursor, or of a co-reactant with Al or Zn, was found to raise the deposit steeply, to several layers. All four functionals put every checked deposition from a halide, a carbonyl or RuO4 too far uphill, by about half of its enthalpy's mean size, so a lack of growth, or etching, may be false even where they agree. This model missed our pass mark against published processes (70% of each outcome right, and temperatures within 50 K, better than guessing their median and 75% in order). So did an earlier version, whose cases guided its changes. It ran at its own doses, on flat faces, and is fitted to no case, but wasn't built blind to any. Growth counted, self-limited or not, at any temperature that the paper tried, unless one foreign solid stayed favoured. The figures are rev-vdW-DF2's. Its new cases are too few for a pass. Of 6 processes that grew the metal, it grew it in 3, but all of those are just old cases with one more dose. In 6 that grew an oxide or a nitride, it grew no metal, but nothing else either. For 7 precursors, its temperatures of decomposition were a mean 219 K from the published ones (42% of the absolute temperature; +162 K with its sign), or 120 K (23%; +40 K) if their carbon can become graphite, against 85 K for guessing their median. Many of the published ones are only upper bounds, and one is disputed. On the old cases, which are no test of the changes, it grew the metal in 19 of the 24 that did (RPBE in 4, and rev-vdW-DF2 in 2 if every adsorbate crowds every other), and wrongly in 3 of the 11 that didn't. It was off by 78 K (16%; +58 K) in 18 lowest reported temperatures of growth, against 47 K for guessing, and by 267 K (50%; +255 K) in 8 of decomposition, or 126 K (24%; +37 K) with graphite, against 86 K. Temperatures outside 50 to 650 °C count as those ends, and without graphite 9 of the 15 precursors didn't decompose below 650 °C. Most of the processes that grew the metal burn the ligands of Ru, Rh or Ir, and none confirms the model's growth from a chloride, or of a silicide or an aluminide. The model also missed our pass mark on published processes for Co, Cu, Ni, Pt, W and four nitrides, with no silicide or aluminide among them. They were listed beforehand, but the model was then changed after runs on closely related cycles, and a few weren't calculated. In rev-vdW-DF2 it grew the metal in 13 of 15 that did (7 if every adsorbate crowds every other, and 4 in RPBE), though two of those were only a Cu precursor's own decomposition. The count stayed at 13 until more of nitrogen's steps were added, which made it 14, but that came after these results had been seen, so the gain is no test. It grew the metal in just 2 of 12 more that had been set aside as poorer tests. It grew a conducting nitride in 2 of 10 that did, and only from 450 °C. Of 28 that gave an oxide, another nitride or nothing, it wrongly grew the conductor in 11 (4 with that crowding), and nothing in 14. With O₂ or O₃ as the only co-reactant, all 12 processes of Co, Cu, Ni and W really gave oxides, but it gave the metal in 7. It was off by a mean 122 K (23% of the absolute temperature; +89 K with its sign) in 11 lowest reported temperatures of growth, most of all on the nitrides, against 79 K for guessing their median. In 11 temperatures of decomposition, many only bounds and none on Cu or Ni, it was off by 264 K (51%; +264 K), or 135 K (26%; +84 K) with graphite, against 66 K. Those figures count as 650 °C the 2 that didn't grow below that, and the 7 that didn't decompose (1 with graphite)."], "members": [{"member": "Rh(C2H4)2(acac)", "note": "None up to 923 K in RPBE. Perhaps lower in rev-vdW-DF2, r²SCAN+rVV10 and optB88-vdW. The precursor's carbon has no sink in the model's main runs, so any that stays shuts the face, and limits the growth by assumption. A lack of deposition by the precursor alone, or a window's upper end, is therefore no sign that it's stable. In the other limit, if its carbon can also become graphite with no barrier, which may be too easy, the precursor alone first goes on depositing at 150 °C in rev-vdW-DF2. Only bare C atoms and chains become graphite, so any other fragments can jam the face, and delay that by over 100 K."}, {"member": "Rh(C2H4)2Cp", "note": "None up to 923 K in RPBE. Perhaps lower in rev-vdW-DF2, r²SCAN+rVV10 and optB88-vdW. The precursor's carbon has no sink in the model's main runs, so any that stays shuts the face, and limits the growth by assumption. A lack of deposition by the precursor alone, or a window's upper end, is therefore no sign that it's stable. In the other limit, if its carbon can also become graphite with no barrier, which may be too easy, the precursor alone first goes on depositing at 350 °C in rev-vdW-DF2. Only bare C atoms and chains become graphite, so any other fragments can jam the face, and delay that by over 100 K."}, {"member": "Rh(CH2CHCH2)(CO)2", "note": "Perhaps lower in rev-vdW-DF2, r²SCAN+rVV10, optB88-vdW and RPBE. The precursor's carbon has no sink in the model's main runs, so any that stays shuts the face, and limits the growth by assumption. A lack of deposition by the precursor alone, or a window's upper end, is therefore no sign that it's stable. In the other limit, if its carbon can also become graphite with no barrier, which may be too easy, the precursor alone first goes on depositing at 200 °C in rev-vdW-DF2. Only bare C atoms and chains become graphite, so any other fragments can jam the face, and delay that by over 100 K."}, {"member": "Rh(CH2CHCH2)3", "note": "Perhaps lower in rev-vdW-DF2, r²SCAN+rVV10, optB88-vdW and RPBE. As the precursor lands, a ligand already lets go of much of its hold on the metal, so its binding includes that, and its first barriers aren't those of the whole molecule. Whether a search finds such a form is partly chance, and can make similar precursors' binding differ by over 2 eV. The precursor's carbon has no sink in the model's main runs, so any that stays shuts the face, and limits the growth by assumption. A lack of deposition by the precursor alone, or a window's upper end, is therefore no sign that it's stable. In the other limit, if its carbon can also become graphite with no barrier, which may be too easy, the precursor alone first goes on depositing at 175 °C in rev-vdW-DF2. Only bare C atoms and chains become graphite, so any other fragments can jam the face, and delay that by over 100 K."}, {"member": "Rh(CH2CHCHCH2)Cp", "note": "Perhaps lower in rev-vdW-DF2, r²SCAN+rVV10, optB88-vdW and RPBE. As the precursor lands, a ligand already lets go of much of its hold on the metal, so its binding includes that, and its first barriers aren't those of the whole molecule. Whether a search finds such a form is partly chance, and can make similar precursors' binding differ by over 2 eV. The precursor's carbon has no sink in the model's main runs, so any that stays shuts the face, and limits the growth by assumption. A lack of deposition by the precursor alone, or a window's upper end, is therefore no sign that it's stable. In the other limit, if its carbon can also become graphite with no barrier, which may be too easy, the precursor alone first goes on depositing at 450 °C in rev-vdW-DF2. Only bare C atoms and chains become graphite, so any other fragments can jam the face, and delay that by over 100 K."}, {"member": "Rh(EtCp)(CO)2", "note": "Perhaps lower in rev-vdW-DF2, r²SCAN+rVV10, optB88-vdW and RPBE. The precursor's carbon has no sink in the model's main runs, so any that stays shuts the face, and limits the growth by assumption. A lack of deposition by the precursor alone, or a window's upper end, is therefore no sign that it's stable. In the other limit, if its carbon can also become graphite with no barrier, which may be too easy, the precursor alone first goes on depositing at 325 °C in rev-vdW-DF2. Only bare C atoms and chains become graphite, so any other fragments can jam the face, and delay that by over 100 K."}, {"member": "Rh(EtCp)(chd)", "note": "None up to 923 K in RPBE. Perhaps lower in rev-vdW-DF2, r²SCAN+rVV10 and optB88-vdW. The precursor's carbon has no sink in the model's main runs, so any that stays shuts the face, and limits the growth by assumption. A lack of deposition by the precursor alone, or a window's upper end, is therefore no sign that it's stable. In the other limit, if its carbon can also become graphite with no barrier, which may be too easy, the precursor alone first goes on depositing at 325 °C in rev-vdW-DF2. Only bare C atoms and chains become graphite, so any other fragments can jam the face, and delay that by over 100 K."}, {"member": "Rh(EtCp)(cod)", "note": "None up to 923 K in RPBE. Perhaps lower in rev-vdW-DF2, r²SCAN+rVV10 and optB88-vdW. The precursor's carbon has no sink in the model's main runs, so any that stays shuts the face, and limits the growth by assumption. A lack of deposition by the precursor alone, or a window's upper end, is therefore no sign that it's stable. In the other limit, if its carbon can also become graphite with no barrier, which may be too easy, the precursor alone first goes on depositing at 325 °C in rev-vdW-DF2. Only bare C atoms and chains become graphite, so any other fragments can jam the face, and delay that by over 100 K."}, {"member": "Rh(Me-amd)(CO)2", "note": "Perhaps lower in rev-vdW-DF2, r²SCAN+rVV10, optB88-vdW and RPBE. At 325 to 350 °C in RPBE the deposit rises in step with the precursor's dose, though the precursor alone deposits almost nothing. That run has only the shared steps, and may crowd the precursor's own O, N or Si differently, so either result may be false. The precursor's carbon has no sink in the model's main runs, so any that stays shuts the face, and limits the growth by assumption. A lack of deposition by the precursor alone, or a window's upper end, is therefore no sign that it's stable. In the other limit, if its carbon can also become graphite with no barrier, which may be too easy, the precursor alone first goes on depositing at 275 °C in rev-vdW-DF2. Only bare C atoms and chains become graphite, so any other fragments can jam the face, and delay that by over 100 K."}, {"member": "Rh(MeCp)(chd)", "note": "None up to 923 K in RPBE. Perhaps lower in rev-vdW-DF2, r²SCAN+rVV10 and optB88-vdW. The precursor's carbon has no sink in the model's main runs, so any that stays shuts the face, and limits the growth by assumption. A lack of deposition by the precursor alone, or a window's upper end, is therefore no sign that it's stable. In the other limit, if its carbon can also become graphite with no barrier, which may be too easy, the precursor alone first goes on depositing at 375 °C in rev-vdW-DF2. Only bare C atoms and chains become graphite, so any other fragments can jam the face, and delay that by over 100 K."}, {"member": "Rh(acac)(CO)2", "note": "Perhaps lower in rev-vdW-DF2, r²SCAN+rVV10, optB88-vdW and RPBE. The precursor's carbon has no sink in the model's main runs, so any that stays shuts the face, and limits the growth by assumption. A lack of deposition by the precursor alone, or a window's upper end, is therefore no sign that it's stable. In the other limit, if its carbon can also become graphite with no barrier, which may be too easy, the precursor alone first goes on depositing at 150 °C in rev-vdW-DF2. Only bare C atoms and chains become graphite, so any other fragments can jam the face, and delay that by over 100 K."}, {"member": "Rh(acac)(cod)", "note": "None up to 923 K in RPBE. Perhaps lower in rev-vdW-DF2, r²SCAN+rVV10 and optB88-vdW. The precursor's carbon has no sink in the model's main runs, so any that stays shuts the face, and limits the growth by assumption. A lack of deposition by the precursor alone, or a window's upper end, is therefore no sign that it's stable. In the other limit, if its carbon can also become graphite with no barrier, which may be too easy, the precursor alone first goes on depositing at 375 °C in rev-vdW-DF2. Only bare C atoms and chains become graphite, so any other fragments can jam the face, and delay that by over 100 K."}, {"member": "Rh(acac)3", "note": "None up to 923 K in RPBE. Perhaps lower in rev-vdW-DF2, r²SCAN+rVV10 and optB88-vdW. The precursor's carbon has no sink in the model's main runs, so any that stays shuts the face, and limits the growth by assumption. A lack of deposition by the precursor alone, or a window's upper end, is therefore no sign that it's stable. In the other limit, if its carbon can also become graphite with no barrier, which may be too easy, the precursor alone first goes on depositing at 225 °C in rev-vdW-DF2. Only bare C atoms and chains become graphite, so any other fragments can jam the face, and delay that by over 100 K."}, {"member": "Rh(cod)Cp", "note": "None up to 923 K in RPBE. Perhaps lower in rev-vdW-DF2, r²SCAN+rVV10 and optB88-vdW. The precursor's carbon has no sink in the model's main runs, so any that stays shuts the face, and limits the growth by assumption. A lack of deposition by the precursor alone, or a window's upper end, is therefore no sign that it's stable. In the other limit, if its carbon can also become graphite with no barrier, which may be too easy, the precursor alone first goes on depositing at 375 °C in rev-vdW-DF2. Only bare C atoms and chains become graphite, so any other fragments can jam the face, and delay that by over 100 K."}, {"member": "Rh(hfac)(CO)2", "note": "Perhaps lower in rev-vdW-DF2 and optB88-vdW. The precursor's carbon has no sink in the model's main runs, so any that stays shuts the face, and limits the growth by assumption. A lack of deposition by the precursor alone, or a window's upper end, is therefore no sign that it's stable. In the other limit, if its carbon can also become graphite with no barrier, which may be too easy, the precursor alone still stops up to 650 °C in rev-vdW-DF2. Other residues, or fragments that don't reach bare C, can still shut the face, so that is no sign of stability either.", "r²SCAN+rVV10": 348.0, "RPBE": 498.0}, {"member": "RhCp(CO)2", "note": "With shared crowding, 373 K. The precursor's carbon has no sink in the model's main runs, so any that stays shuts the face, and limits the growth by assumption. A lack of deposition by the precursor alone, or a window's upper end, is therefore no sign that it's stable. In the other limit, if its carbon can also become graphite with no barrier, which may be too easy, the precursor alone first goes on depositing at 400 °C in rev-vdW-DF2. Only bare C atoms and chains become graphite, so any other fragments can jam the face, and delay that by over 100 K.", "rev-vdW-DF2": 348.0, "r²SCAN+rVV10": 348.0, "optB88-vdW": 373.0, "RPBE": 373.0}, {"member": "RhH(CO)4", "note": "None up to 923 K in rev-vdW-DF2, r²SCAN+rVV10, optB88-vdW and RPBE. The precursor's carbon has no sink in the model's main runs, so any that stays shuts the face, and limits the growth by assumption. A lack of deposition by the precursor alone, or a window's upper end, is therefore no sign that it's stable. In the other limit, if its carbon can also become graphite with no barrier, which may be too easy, the precursor alone first goes on depositing at 75 °C in rev-vdW-DF2. Only bare C atoms and chains become graphite, so any other fragments can jam the face, and delay that by over 100 K."}, {"member": "[RhCl(CO)2]2", "note": "None up to 923 K in rev-vdW-DF2, r²SCAN+rVV10, optB88-vdW and RPBE. The precursor's carbon has no sink in the model's main runs, so any that stays shuts the face, and limits the growth by assumption. A lack of deposition by the precursor alone, or a window's upper end, is therefore no sign that it's stable. In the other limit, if its carbon can also become graphite with no barrier, which may be too easy, the precursor alone first goes on depositing at 250 °C in rev-vdW-DF2. Only bare C atoms and chains become graphite, so any other fragments can jam the face, and delay that by over 100 K. RhCl3 (which is assumed to be as volatile as RhI3) leaves as fast as its vapour pressure in the model allows at 475 to 650 °C in rev-vdW-DF2; 550 to 650 °C in r²SCAN+rVV10; 525 to 650 °C in optB88-vdW. That rate is an upper bound, and the pressure can be several powers of ten off, so any etching, onset or end of growth there is unsure."}]}, {"quantity": "the lowest temperature at which the precursor by itself goes on depositing if its carbon can also become graphite with no barrier, in K", "methods_and_checks": ["Our own mean-field simulations of thermal ALD on one face of the film, every 25 °C from 50 to 650 °C, with rate constants from plane-wave DFT: rev-vdW-DF2's structures and vibrations, and each functional's single points. Doses are 10 Pa of the precursor for 2 s and 100 Pa of each co-reactant for 10 s. optB88-vdW is close kin to rev-vdW-DF2, and RPBE has no dispersion, which can give a molecule a false barrier to landing. The model has only the film's own surface and buries free carbon only where a quantity says so, so it can miss the decomposition that ends a real window. It assumes that by-products never return, so that an uphill cycle can run, that a dose of Si or B limits itself, and that just one layer of a compound film can react in a cycle, and mixes freely. It also assumes that H and a co-reactant's own species don't crowd the precursor's, though in DFT's layers they do. Many windows rest on that, so a note gives rev-vdW-DF2's value with shared crowding where it differs. Each cycle has its own list of steps, whose choice can change a carbon-bearing precursor's growth hundreds of times, and decide whether there is any. A full layer can jam, since a step's products need their whole size in it, which can give a false lack of growth. Growth can be very sensitive to those sizes: making one residue 7% smaller cut one cycle's a hundredfold, and giving fragments that differ only in H their own sizes, in place of one, moved some onsets by over 200 K, in several functionals alike. Growth counts as the film's where it's near its composition, the precursor doesn't go on depositing with its residues, and no one foreign solid stays favoured, with over one atom a nm² of its foreign elements on the face, through all the doses (in unlimited growth, the precursor's) of the last cycle, or of most of the last ones where they swing. One usually is after some dose, so a real film may be impure. Growth doesn't count as self-limited where a longer dose of the precursor, or of a co-reactant with Al or Zn, was found to raise the deposit steeply, to several layers. All four functionals put every checked deposition from a halide, a carbonyl or RuO4 too far uphill, by about half of its enthalpy's mean size, so a lack of growth, or etching, may be false even where they agree. This model missed our pass mark against published processes (70% of each outcome right, and temperatures within 50 K, better than guessing their median and 75% in order). So did an earlier version, whose cases guided its changes. It ran at its own doses, on flat faces, and is fitted to no case, but wasn't built blind to any. Growth counted, self-limited or not, at any temperature that the paper tried, unless one foreign solid stayed favoured. The figures are rev-vdW-DF2's. Its new cases are too few for a pass. Of 6 processes that grew the metal, it grew it in 3, but all of those are just old cases with one more dose. In 6 that grew an oxide or a nitride, it grew no metal, but nothing else either. For 7 precursors, its temperatures of decomposition were a mean 219 K from the published ones (42% of the absolute temperature; +162 K with its sign), or 120 K (23%; +40 K) if their carbon can become graphite, against 85 K for guessing their median. Many of the published ones are only upper bounds, and one is disputed. On the old cases, which are no test of the changes, it grew the metal in 19 of the 24 that did (RPBE in 4, and rev-vdW-DF2 in 2 if every adsorbate crowds every other), and wrongly in 3 of the 11 that didn't. It was off by 78 K (16%; +58 K) in 18 lowest reported temperatures of growth, against 47 K for guessing, and by 267 K (50%; +255 K) in 8 of decomposition, or 126 K (24%; +37 K) with graphite, against 86 K. Temperatures outside 50 to 650 °C count as those ends, and without graphite 9 of the 15 precursors didn't decompose below 650 °C. Most of the processes that grew the metal burn the ligands of Ru, Rh or Ir, and none confirms the model's growth from a chloride, or of a silicide or an aluminide. The model also missed our pass mark on published processes for Co, Cu, Ni, Pt, W and four nitrides, with no silicide or aluminide among them. They were listed beforehand, but the model was then changed after runs on closely related cycles, and a few weren't calculated. In rev-vdW-DF2 it grew the metal in 13 of 15 that did (7 if every adsorbate crowds every other, and 4 in RPBE), though two of those were only a Cu precursor's own decomposition. The count stayed at 13 until more of nitrogen's steps were added, which made it 14, but that came after these results had been seen, so the gain is no test. It grew the metal in just 2 of 12 more that had been set aside as poorer tests. It grew a conducting nitride in 2 of 10 that did, and only from 450 °C. Of 28 that gave an oxide, another nitride or nothing, it wrongly grew the conductor in 11 (4 with that crowding), and nothing in 14. With O₂ or O₃ as the only co-reactant, all 12 processes of Co, Cu, Ni and W really gave oxides, but it gave the metal in 7. It was off by a mean 122 K (23% of the absolute temperature; +89 K with its sign) in 11 lowest reported temperatures of growth, most of all on the nitrides, against 79 K for guessing their median. In 11 temperatures of decomposition, many only bounds and none on Cu or Ni, it was off by 264 K (51%; +264 K), or 135 K (26%; +84 K) with graphite, against 66 K. Those figures count as 650 °C the 2 that didn't grow below that, and the 7 that didn't decompose (1 with graphite)."], "members": [{"member": "Rh(C2H4)2(acac)", "note": "No temperature can be given in RPBE. The precursor's carbon has no sink in the model's main runs, so any that stays shuts the face, and limits the growth by assumption. A lack of deposition by the precursor alone, or a window's upper end, is therefore no sign that it's stable. In the other limit, if its carbon can also become graphite with no barrier, which may be too easy, the precursor alone first goes on depositing at 150 °C in rev-vdW-DF2. Only bare C atoms and chains become graphite, so any other fragments can jam the face, and delay that by over 100 K.", "rev-vdW-DF2": 423.0, "r²SCAN+rVV10": 448.0, "optB88-vdW": 423.0}, {"member": "Rh(C2H4)2Cp", "note": "No temperature can be given in RPBE. The precursor's carbon has no sink in the model's main runs, so any that stays shuts the face, and limits the growth by assumption. A lack of deposition by the precursor alone, or a window's upper end, is therefore no sign that it's stable. In the other limit, if its carbon can also become graphite with no barrier, which may be too easy, the precursor alone first goes on depositing at 350 °C in rev-vdW-DF2. Only bare C atoms and chains become graphite, so any other fragments can jam the face, and delay that by over 100 K.", "rev-vdW-DF2": 623.0, "r²SCAN+rVV10": 648.0, "optB88-vdW": 648.0}, {"member": "Rh(CH2CHCH2)(CO)2", "note": "The precursor's carbon has no sink in the model's main runs, so any that stays shuts the face, and limits the growth by assumption. A lack of deposition by the precursor alone, or a window's upper end, is therefore no sign that it's stable. In the other limit, if its carbon can also become graphite with no barrier, which may be too easy, the precursor alone first goes on depositing at 200 °C in rev-vdW-DF2. Only bare C atoms and chains become graphite, so any other fragments can jam the face, and delay that by over 100 K.", "rev-vdW-DF2": 473.0, "r²SCAN+rVV10": 498.0, "optB88-vdW": 448.0, "RPBE": 448.0}, {"member": "Rh(CH2CHCH2)3", "note": "As the precursor lands, a ligand already lets go of much of its hold on the metal, so its binding includes that, and its first barriers aren't those of the whole molecule. Whether a search finds such a form is partly chance, and can make similar precursors' binding differ by over 2 eV. The precursor's carbon has no sink in the model's main runs, so any that stays shuts the face, and limits the growth by assumption. A lack of deposition by the precursor alone, or a window's upper end, is therefore no sign that it's stable. In the other limit, if its carbon can also become graphite with no barrier, which may be too easy, the precursor alone first goes on depositing at 175 °C in rev-vdW-DF2. Only bare C atoms and chains become graphite, so any other fragments can jam the face, and delay that by over 100 K.", "rev-vdW-DF2": 448.0, "r²SCAN+rVV10": 473.0, "optB88-vdW": 448.0, "RPBE": 423.0}, {"member": "Rh(CH2CHCHCH2)Cp", "note": "As the precursor lands, a ligand already lets go of much of its hold on the metal, so its binding includes that, and its first barriers aren't those of the whole molecule. Whether a search finds such a form is partly chance, and can make similar precursors' binding differ by over 2 eV. The precursor's carbon has no sink in the model's main runs, so any that stays shuts the face, and limits the growth by assumption. A lack of deposition by the precursor alone, or a window's upper end, is therefore no sign that it's stable. In the other limit, if its carbon can also become graphite with no barrier, which may be too easy, the precursor alone first goes on depositing at 450 °C in rev-vdW-DF2. Only bare C atoms and chains become graphite, so any other fragments can jam the face, and delay that by over 100 K.", "rev-vdW-DF2": 723.0, "r²SCAN+rVV10": 773.0, "optB88-vdW": 723.0, "RPBE": 648.0}, {"member": "Rh(EtCp)(CO)2", "note": "With shared crowding, 498 K. The precursor's carbon has no sink in the model's main runs, so any that stays shuts the face, and limits the growth by assumption. A lack of deposition by the precursor alone, or a window's upper end, is therefore no sign that it's stable. In the other limit, if its carbon can also become graphite with no barrier, which may be too easy, the precursor alone first goes on depositing at 325 °C in rev-vdW-DF2. Only bare C atoms and chains become graphite, so any other fragments can jam the face, and delay that by over 100 K.", "rev-vdW-DF2": 598.0, "r²SCAN+rVV10": 648.0, "optB88-vdW": 498.0, "RPBE": 348.0}, {"member": "Rh(EtCp)(chd)", "note": "No temperature can be given in RPBE. The precursor's carbon has no sink in the model's main runs, so any that stays shuts the face, and limits the growth by assumption. A lack of deposition by the precursor alone, or a window's upper end, is therefore no sign that it's stable. In the other limit, if its carbon can also become graphite with no barrier, which may be too easy, the precursor alone first goes on depositing at 325 °C in rev-vdW-DF2. Only bare C atoms and chains become graphite, so any other fragments can jam the face, and delay that by over 100 K.", "rev-vdW-DF2": 598.0, "r²SCAN+rVV10": 623.0, "optB88-vdW": 598.0}, {"member": "Rh(EtCp)(cod)", "note": "No temperature can be given in RPBE. The precursor's carbon has no sink in the model's main runs, so any that stays shuts the face, and limits the growth by assumption. A lack of deposition by the precursor alone, or a window's upper end, is therefore no sign that it's stable. In the other limit, if its carbon can also become graphite with no barrier, which may be too easy, the precursor alone first goes on depositing at 325 °C in rev-vdW-DF2. Only bare C atoms and chains become graphite, so any other fragments can jam the face, and delay that by over 100 K.", "rev-vdW-DF2": 598.0, "r²SCAN+rVV10": 623.0, "optB88-vdW": 623.0}, {"member": "Rh(Me-amd)(CO)2", "note": "At 325 to 350 °C in RPBE the deposit rises in step with the precursor's dose, though the precursor alone deposits almost nothing. That run has only the shared steps, and may crowd the precursor's own O, N or Si differently, so either result may be false. The precursor's carbon has no sink in the model's main runs, so any that stays shuts the face, and limits the growth by assumption. A lack of deposition by the precursor alone, or a window's upper end, is therefore no sign that it's stable. In the other limit, if its carbon can also become graphite with no barrier, which may be too easy, the precursor alone first goes on depositing at 275 °C in rev-vdW-DF2. Only bare C atoms and chains become graphite, so any other fragments can jam the face, and delay that by over 100 K.", "rev-vdW-DF2": 548.0, "r²SCAN+rVV10": 573.0, "optB88-vdW": 548.0, "RPBE": 373.0}, {"member": "Rh(MeCp)(chd)", "note": "No temperature can be given in RPBE. The precursor's carbon has no sink in the model's main runs, so any that stays shuts the face, and limits the growth by assumption. A lack of deposition by the precursor alone, or a window's upper end, is therefore no sign that it's stable. In the other limit, if its carbon can also become graphite with no barrier, which may be too easy, the precursor alone first goes on depositing at 375 °C in rev-vdW-DF2. Only bare C atoms and chains become graphite, so any other fragments can jam the face, and delay that by over 100 K.", "rev-vdW-DF2": 648.0, "r²SCAN+rVV10": 673.0, "optB88-vdW": 648.0}, {"member": "Rh(acac)(CO)2", "note": "The precursor's carbon has no sink in the model's main runs, so any that stays shuts the face, and limits the growth by assumption. A lack of deposition by the precursor alone, or a window's upper end, is therefore no sign that it's stable. In the other limit, if its carbon can also become graphite with no barrier, which may be too easy, the precursor alone first goes on depositing at 150 °C in rev-vdW-DF2. Only bare C atoms and chains become graphite, so any other fragments can jam the face, and delay that by over 100 K.", "rev-vdW-DF2": 423.0, "r²SCAN+rVV10": 448.0, "optB88-vdW": 423.0, "RPBE": 423.0}, {"member": "Rh(acac)(cod)", "note": "No temperature can be given in RPBE. The precursor's carbon has no sink in the model's main runs, so any that stays shuts the face, and limits the growth by assumption. A lack of deposition by the precursor alone, or a window's upper end, is therefore no sign that it's stable. In the other limit, if its carbon can also become graphite with no barrier, which may be too easy, the precursor alone first goes on depositing at 375 °C in rev-vdW-DF2. Only bare C atoms and chains become graphite, so any other fragments can jam the face, and delay that by over 100 K.", "rev-vdW-DF2": 648.0, "r²SCAN+rVV10": 673.0, "optB88-vdW": 723.0}, {"member": "Rh(acac)3", "note": "No temperature can be given in RPBE. The precursor's carbon has no sink in the model's main runs, so any that stays shuts the face, and limits the growth by assumption. A lack of deposition by the precursor alone, or a window's upper end, is therefore no sign that it's stable. In the other limit, if its carbon can also become graphite with no barrier, which may be too easy, the precursor alone first goes on depositing at 225 °C in rev-vdW-DF2. Only bare C atoms and chains become graphite, so any other fragments can jam the face, and delay that by over 100 K.", "rev-vdW-DF2": 498.0, "r²SCAN+rVV10": 498.0, "optB88-vdW": 473.0}, {"member": "Rh(cod)Cp", "note": "No temperature can be given in RPBE. The precursor's carbon has no sink in the model's main runs, so any that stays shuts the face, and limits the growth by assumption. A lack of deposition by the precursor alone, or a window's upper end, is therefore no sign that it's stable. In the other limit, if its carbon can also become graphite with no barrier, which may be too easy, the precursor alone first goes on depositing at 375 °C in rev-vdW-DF2. Only bare C atoms and chains become graphite, so any other fragments can jam the face, and delay that by over 100 K.", "rev-vdW-DF2": 648.0, "r²SCAN+rVV10": 673.0, "optB88-vdW": 673.0}, {"member": "Rh(hfac)(CO)2", "note": "No temperature can be given in rev-vdW-DF2, r²SCAN+rVV10, optB88-vdW and RPBE. The precursor's carbon has no sink in the model's main runs, so any that stays shuts the face, and limits the growth by assumption. A lack of deposition by the precursor alone, or a window's upper end, is therefore no sign that it's stable. In the other limit, if its carbon can also become graphite with no barrier, which may be too easy, the precursor alone still stops up to 650 °C in rev-vdW-DF2. Other residues, or fragments that don't reach bare C, can still shut the face, so that is no sign of stability either."}, {"member": "RhCp(CO)2", "note": "The precursor's carbon has no sink in the model's main runs, so any that stays shuts the face, and limits the growth by assumption. A lack of deposition by the precursor alone, or a window's upper end, is therefore no sign that it's stable. In the other limit, if its carbon can also become graphite with no barrier, which may be too easy, the precursor alone first goes on depositing at 400 °C in rev-vdW-DF2. Only bare C atoms and chains become graphite, so any other fragments can jam the face, and delay that by over 100 K.", "rev-vdW-DF2": 673.0, "r²SCAN+rVV10": 673.0, "optB88-vdW": 673.0, "RPBE": 598.0}, {"member": "RhH(CO)4", "note": "Perhaps lower in optB88-vdW and RPBE. The precursor's carbon has no sink in the model's main runs, so any that stays shuts the face, and limits the growth by assumption. A lack of deposition by the precursor alone, or a window's upper end, is therefore no sign that it's stable. In the other limit, if its carbon can also become graphite with no barrier, which may be too easy, the precursor alone first goes on depositing at 75 °C in rev-vdW-DF2. Only bare C atoms and chains become graphite, so any other fragments can jam the face, and delay that by over 100 K.", "rev-vdW-DF2": 348.0, "r²SCAN+rVV10": 373.0}, {"member": "[RhCl(CO)2]2", "note": "The precursor's carbon has no sink in the model's main runs, so any that stays shuts the face, and limits the growth by assumption. A lack of deposition by the precursor alone, or a window's upper end, is therefore no sign that it's stable. In the other limit, if its carbon can also become graphite with no barrier, which may be too easy, the precursor alone first goes on depositing at 250 °C in rev-vdW-DF2. Only bare C atoms and chains become graphite, so any other fragments can jam the face, and delay that by over 100 K. RhCl3 (which is assumed to be as volatile as RhI3) leaves as fast as its vapour pressure in the model allows at 475 to 650 °C in rev-vdW-DF2; 550 to 650 °C in r²SCAN+rVV10; 525 to 650 °C in optB88-vdW. That rate is an upper bound, and the pressure can be several powers of ten off, so any etching, onset or end of growth there is unsure.", "rev-vdW-DF2": 523.0, "r²SCAN+rVV10": 573.0, "optB88-vdW": 523.0, "RPBE": 423.0}]}, {"quantity": "the width of the film's window of self-limited growth up to 400 °C, in K (25 for each temperature in it)", "methods_and_checks": ["Our own mean-field simulations of thermal ALD on one face of the film, every 25 °C from 50 to 650 °C, with rate constants from plane-wave DFT: rev-vdW-DF2's structures and vibrations, and each functional's single points. Doses are 10 Pa of the precursor for 2 s and 100 Pa of each co-reactant for 10 s. optB88-vdW is close kin to rev-vdW-DF2, and RPBE has no dispersion, which can give a molecule a false barrier to landing. The model has only the film's own surface and buries free carbon only where a quantity says so, so it can miss the decomposition that ends a real window. It assumes that by-products never return, so that an uphill cycle can run, that a dose of Si or B limits itself, and that just one layer of a compound film can react in a cycle, and mixes freely. It also assumes that H and a co-reactant's own species don't crowd the precursor's, though in DFT's layers they do. Many windows rest on that, so a note gives rev-vdW-DF2's value with shared crowding where it differs. Each cycle has its own list of steps, whose choice can change a carbon-bearing precursor's growth hundreds of times, and decide whether there is any. A full layer can jam, since a step's products need their whole size in it, which can give a false lack of growth. Growth can be very sensitive to those sizes: making one residue 7% smaller cut one cycle's a hundredfold, and giving fragments that differ only in H their own sizes, in place of one, moved some onsets by over 200 K, in several functionals alike. Growth counts as the film's where it's near its composition, the precursor doesn't go on depositing with its residues, and no one foreign solid stays favoured, with over one atom a nm² of its foreign elements on the face, through all the doses (in unlimited growth, the precursor's) of the last cycle, or of most of the last ones where they swing. One usually is after some dose, so a real film may be impure. Growth doesn't count as self-limited where a longer dose of the precursor, or of a co-reactant with Al or Zn, was found to raise the deposit steeply, to several layers. All four functionals put every checked deposition from a halide, a carbonyl or RuO4 too far uphill, by about half of its enthalpy's mean size, so a lack of growth, or etching, may be false even where they agree. This model missed our pass mark against published processes (70% of each outcome right, and temperatures within 50 K, better than guessing their median and 75% in order). So did an earlier version, whose cases guided its changes. It ran at its own doses, on flat faces, and is fitted to no case, but wasn't built blind to any. Growth counted, self-limited or not, at any temperature that the paper tried, unless one foreign solid stayed favoured. The figures are rev-vdW-DF2's. Its new cases are too few for a pass. Of 6 processes that grew the metal, it grew it in 3, but all of those are just old cases with one more dose. In 6 that grew an oxide or a nitride, it grew no metal, but nothing else either. For 7 precursors, its temperatures of decomposition were a mean 219 K from the published ones (42% of the absolute temperature; +162 K with its sign), or 120 K (23%; +40 K) if their carbon can become graphite, against 85 K for guessing their median. Many of the published ones are only upper bounds, and one is disputed. On the old cases, which are no test of the changes, it grew the metal in 19 of the 24 that did (RPBE in 4, and rev-vdW-DF2 in 2 if every adsorbate crowds every other), and wrongly in 3 of the 11 that didn't. It was off by 78 K (16%; +58 K) in 18 lowest reported temperatures of growth, against 47 K for guessing, and by 267 K (50%; +255 K) in 8 of decomposition, or 126 K (24%; +37 K) with graphite, against 86 K. Temperatures outside 50 to 650 °C count as those ends, and without graphite 9 of the 15 precursors didn't decompose below 650 °C. Most of the processes that grew the metal burn the ligands of Ru, Rh or Ir, and none confirms the model's growth from a chloride, or of a silicide or an aluminide. The model also missed our pass mark on published processes for Co, Cu, Ni, Pt, W and four nitrides, with no silicide or aluminide among them. They were listed beforehand, but the model was then changed after runs on closely related cycles, and a few weren't calculated. In rev-vdW-DF2 it grew the metal in 13 of 15 that did (7 if every adsorbate crowds every other, and 4 in RPBE), though two of those were only a Cu precursor's own decomposition. The count stayed at 13 until more of nitrogen's steps were added, which made it 14, but that came after these results had been seen, so the gain is no test. It grew the metal in just 2 of 12 more that had been set aside as poorer tests. It grew a conducting nitride in 2 of 10 that did, and only from 450 °C. Of 28 that gave an oxide, another nitride or nothing, it wrongly grew the conductor in 11 (4 with that crowding), and nothing in 14. With O₂ or O₃ as the only co-reactant, all 12 processes of Co, Cu, Ni and W really gave oxides, but it gave the metal in 7. It was off by a mean 122 K (23% of the absolute temperature; +89 K with its sign) in 11 lowest reported temperatures of growth, most of all on the nitrides, against 79 K for guessing their median. In 11 temperatures of decomposition, many only bounds and none on Cu or Ni, it was off by 264 K (51%; +264 K), or 135 K (26%; +84 K) with graphite, against 66 K. Those figures count as 650 °C the 2 that didn't grow below that, and the 7 that didn't decompose (1 with graphite)."], "members": [{"member": "Rh(C2H4)2(acac)", "note": "With shared crowding, 100 K. The precursor's carbon has no sink in the model's main runs, so any that stays shuts the face, and limits the growth by assumption. A lack of deposition by the precursor alone, or a window's upper end, is therefore no sign that it's stable. In the other limit, if its carbon can also become graphite with no barrier, which may be too easy, the precursor alone first goes on depositing at 150 °C in rev-vdW-DF2. Only bare C atoms and chains become graphite, so any other fragments can jam the face, and delay that by over 100 K.", "rev-vdW-DF2": 0.0, "r²SCAN+rVV10": 0.0, "optB88-vdW": 0.0, "RPBE": 0.0}, {"member": "Rh(C2H4)2Cp", "note": "The precursor's carbon has no sink in the model's main runs, so any that stays shuts the face, and limits the growth by assumption. A lack of deposition by the precursor alone, or a window's upper end, is therefore no sign that it's stable. In the other limit, if its carbon can also become graphite with no barrier, which may be too easy, the precursor alone first goes on depositing at 350 °C in rev-vdW-DF2. Only bare C atoms and chains become graphite, so any other fragments can jam the face, and delay that by over 100 K.", "rev-vdW-DF2": 0.0, "r²SCAN+rVV10": 0.0, "optB88-vdW": 0.0, "RPBE": 0.0}, {"member": "Rh(CH2CHCH2)(CO)2", "note": "The precursor's carbon has no sink in the model's main runs, so any that stays shuts the face, and limits the growth by assumption. A lack of deposition by the precursor alone, or a window's upper end, is therefore no sign that it's stable. In the other limit, if its carbon can also become graphite with no barrier, which may be too easy, the precursor alone first goes on depositing at 200 °C in rev-vdW-DF2. Only bare C atoms and chains become graphite, so any other fragments can jam the face, and delay that by over 100 K. At 200 °C in rev-vdW-DF2 the cycles don't settle, but swing, and their mean is given. Such swings need the model's uniform layer, and may not be real.", "rev-vdW-DF2": 0.0, "r²SCAN+rVV10": 0.0, "optB88-vdW": 0.0, "RPBE": 0.0}, {"member": "Rh(CH2CHCH2)3", "note": "With shared crowding, 175 K. As the precursor lands, a ligand already lets go of much of its hold on the metal, so its binding includes that, and its first barriers aren't those of the whole molecule. Whether a search finds such a form is partly chance, and can make similar precursors' binding differ by over 2 eV. The precursor's carbon has no sink in the model's main runs, so any that stays shuts the face, and limits the growth by assumption. A lack of deposition by the precursor alone, or a window's upper end, is therefore no sign that it's stable. In the other limit, if its carbon can also become graphite with no barrier, which may be too easy, the precursor alone first goes on depositing at 175 °C in rev-vdW-DF2. Only bare C atoms and chains become graphite, so any other fragments can jam the face, and delay that by over 100 K. At 200 °C in rev-vdW-DF2; 275 °C in r²SCAN+rVV10; 300 °C in RPBE the cycles don't settle, but swing, and their mean is given. Such swings need the model's uniform layer, and may not be real.", "rev-vdW-DF2": 0.0, "r²SCAN+rVV10": 0.0, "optB88-vdW": 0.0, "RPBE": 100.0}, {"member": "Rh(CH2CHCHCH2)Cp", "note": "As the precursor lands, a ligand already lets go of much of its hold on the metal, so its binding includes that, and its first barriers aren't those of the whole molecule. Whether a search finds such a form is partly chance, and can make similar precursors' binding differ by over 2 eV. The precursor's carbon has no sink in the model's main runs, so any that stays shuts the face, and limits the growth by assumption. A lack of deposition by the precursor alone, or a window's upper end, is therefore no sign that it's stable. In the other limit, if its carbon can also become graphite with no barrier, which may be too easy, the precursor alone first goes on depositing at 450 °C in rev-vdW-DF2. Only bare C atoms and chains become graphite, so any other fragments can jam the face, and delay that by over 100 K.", "rev-vdW-DF2": 0.0, "r²SCAN+rVV10": 0.0, "optB88-vdW": 0.0, "RPBE": 50.0}, {"member": "Rh(EtCp)(CO)2", "note": "The precursor's carbon has no sink in the model's main runs, so any that stays shuts the face, and limits the growth by assumption. A lack of deposition by the precursor alone, or a window's upper end, is therefore no sign that it's stable. In the other limit, if its carbon can also become graphite with no barrier, which may be too easy, the precursor alone first goes on depositing at 325 °C in rev-vdW-DF2. Only bare C atoms and chains become graphite, so any other fragments can jam the face, and delay that by over 100 K. Growth counts as self-limited at 125 °C in RPBE, though it's unlimited at a lower temperature. Only thresholds tell the two apart, so it may still rise in step with the dose. Growth counts as self-limited at 500 °C in rev-vdW-DF2, but may not be saturated, since at up to 100 K less the deposit rises steeply with a longer dose.", "rev-vdW-DF2": 0.0, "r²SCAN+rVV10": 0.0, "optB88-vdW": 0.0, "RPBE": 0.0}, {"member": "Rh(EtCp)(chd)", "note": "The precursor's carbon has no sink in the model's main runs, so any that stays shuts the face, and limits the growth by assumption. A lack of deposition by the precursor alone, or a window's upper end, is therefore no sign that it's stable. In the other limit, if its carbon can also become graphite with no barrier, which may be too easy, the precursor alone first goes on depositing at 325 °C in rev-vdW-DF2. Only bare C atoms and chains become graphite, so any other fragments can jam the face, and delay that by over 100 K.", "rev-vdW-DF2": 0.0, "r²SCAN+rVV10": 0.0, "optB88-vdW": 0.0, "RPBE": 0.0}, {"member": "Rh(EtCp)(cod)", "note": "The precursor's carbon has no sink in the model's main runs, so any that stays shuts the face, and limits the growth by assumption. A lack of deposition by the precursor alone, or a window's upper end, is therefore no sign that it's stable. In the other limit, if its carbon can also become graphite with no barrier, which may be too easy, the precursor alone first goes on depositing at 325 °C in rev-vdW-DF2. Only bare C atoms and chains become graphite, so any other fragments can jam the face, and delay that by over 100 K.", "rev-vdW-DF2": 0.0, "r²SCAN+rVV10": 0.0, "optB88-vdW": 0.0, "RPBE": 0.0}, {"member": "Rh(Me-amd)(CO)2", "note": "At 325 to 350 °C in RPBE the deposit rises in step with the precursor's dose, though the precursor alone deposits almost nothing. That run has only the shared steps, and may crowd the precursor's own O, N or Si differently, so either result may be false. The precursor's carbon has no sink in the model's main runs, so any that stays shuts the face, and limits the growth by assumption. A lack of deposition by the precursor alone, or a window's upper end, is therefore no sign that it's stable. In the other limit, if its carbon can also become graphite with no barrier, which may be too easy, the precursor alone first goes on depositing at 275 °C in rev-vdW-DF2. Only bare C atoms and chains become graphite, so any other fragments can jam the face, and delay that by over 100 K. Growth counts as self-limited at 300 °C in rev-vdW-DF2; 150 to 275 °C in RPBE, though it's unlimited at a lower temperature. Only thresholds tell the two apart, so it may still rise in step with the dose.", "rev-vdW-DF2": 0.0, "r²SCAN+rVV10": 0.0, "optB88-vdW": 0.0, "RPBE": 25.0}, {"member": "Rh(MeCp)(chd)", "note": "The precursor's carbon has no sink in the model's main runs, so any that stays shuts the face, and limits the growth by assumption. A lack of deposition by the precursor alone, or a window's upper end, is therefore no sign that it's stable. In the other limit, if its carbon can also become graphite with no barrier, which may be too easy, the precursor alone first goes on depositing at 375 °C in rev-vdW-DF2. Only bare C atoms and chains become graphite, so any other fragments can jam the face, and delay that by over 100 K.", "rev-vdW-DF2": 0.0, "r²SCAN+rVV10": 0.0, "optB88-vdW": 0.0, "RPBE": 0.0}, {"member": "Rh(acac)(CO)2", "note": "With shared crowding, 75 K. The precursor's carbon has no sink in the model's main runs, so any that stays shuts the face, and limits the growth by assumption. A lack of deposition by the precursor alone, or a window's upper end, is therefore no sign that it's stable. In the other limit, if its carbon can also become graphite with no barrier, which may be too easy, the precursor alone first goes on depositing at 150 °C in rev-vdW-DF2. Only bare C atoms and chains become graphite, so any other fragments can jam the face, and delay that by over 100 K.", "rev-vdW-DF2": 0.0, "r²SCAN+rVV10": 0.0, "optB88-vdW": 0.0, "RPBE": 125.0}, {"member": "Rh(acac)(cod)", "note": "The precursor's carbon has no sink in the model's main runs, so any that stays shuts the face, and limits the growth by assumption. A lack of deposition by the precursor alone, or a window's upper end, is therefore no sign that it's stable. In the other limit, if its carbon can also become graphite with no barrier, which may be too easy, the precursor alone first goes on depositing at 375 °C in rev-vdW-DF2. Only bare C atoms and chains become graphite, so any other fragments can jam the face, and delay that by over 100 K.", "rev-vdW-DF2": 0.0, "r²SCAN+rVV10": 0.0, "optB88-vdW": 0.0, "RPBE": 0.0}, {"member": "Rh(acac)3", "note": "With shared crowding, 25 K. The precursor's carbon has no sink in the model's main runs, so any that stays shuts the face, and limits the growth by assumption. A lack of deposition by the precursor alone, or a window's upper end, is therefore no sign that it's stable. In the other limit, if its carbon can also become graphite with no barrier, which may be too easy, the precursor alone first goes on depositing at 225 °C in rev-vdW-DF2. Only bare C atoms and chains become graphite, so any other fragments can jam the face, and delay that by over 100 K.", "rev-vdW-DF2": 0.0, "r²SCAN+rVV10": 0.0, "optB88-vdW": 0.0, "RPBE": 0.0}, {"member": "Rh(cod)Cp", "note": "The precursor's carbon has no sink in the model's main runs, so any that stays shuts the face, and limits the growth by assumption. A lack of deposition by the precursor alone, or a window's upper end, is therefore no sign that it's stable. In the other limit, if its carbon can also become graphite with no barrier, which may be too easy, the precursor alone first goes on depositing at 375 °C in rev-vdW-DF2. Only bare C atoms and chains become graphite, so any other fragments can jam the face, and delay that by over 100 K.", "rev-vdW-DF2": 0.0, "r²SCAN+rVV10": 0.0, "optB88-vdW": 0.0, "RPBE": 0.0}, {"member": "Rh(hfac)(CO)2", "note": "The precursor's carbon has no sink in the model's main runs, so any that stays shuts the face, and limits the growth by assumption. A lack of deposition by the precursor alone, or a window's upper end, is therefore no sign that it's stable. In the other limit, if its carbon can also become graphite with no barrier, which may be too easy, the precursor alone still stops up to 650 °C in rev-vdW-DF2. Other residues, or fragments that don't reach bare C, can still shut the face, so that is no sign of stability either. ", "rev-vdW-DF2": 0.0, "r²SCAN+rVV10": 0.0, "optB88-vdW": 0.0, "RPBE": 150.0}, {"member": "RhCl3", "note": "In rev-vdW-DF2, if it is as volatile as RhI3, RhCl3's dose is over 10,000 times its vapour pressure at 50 to 575 °C, so it would probably just condense there. The model doesn't let it, so any growth there may be false. Growth counts as self-limited at 300 °C in r²SCAN+rVV10, though it's unlimited at a lower temperature. Only thresholds tell the two apart, so it may still rise in step with the dose.", "rev-vdW-DF2": 0.0, "r²SCAN+rVV10": 0.0, "optB88-vdW": 0.0, "RPBE": 0.0}, {"member": "RhCp(CO)2", "note": "The precursor's carbon has no sink in the model's main runs, so any that stays shuts the face, and limits the growth by assumption. A lack of deposition by the precursor alone, or a window's upper end, is therefore no sign that it's stable. In the other limit, if its carbon can also become graphite with no barrier, which may be too easy, the precursor alone first goes on depositing at 400 °C in rev-vdW-DF2. Only bare C atoms and chains become graphite, so any other fragments can jam the face, and delay that by over 100 K. At 400 °C in rev-vdW-DF2; 400 °C in optB88-vdW; 525 °C in RPBE the cycles don't settle, but swing, and their mean is given. Such swings need the model's uniform layer, and may not be real.", "rev-vdW-DF2": 0.0, "r²SCAN+rVV10": 0.0, "optB88-vdW": 0.0, "RPBE": 0.0}, {"member": "RhF6", "note": "RhF4 or RhF5 leaves as fast as its vapour pressure in the model allows at 100 °C in rev-vdW-DF2; 150 °C in r²SCAN+rVV10; 150 °C in optB88-vdW. That rate is an upper bound, and the pressure can be several powers of ten off, so any etching, onset or end of growth there is unsure. Up to 400 °C the film is etched as RhF4 in only some functionals (325 to 375 °C in RPBE), so that may be their error. Up to 400 °C the film is etched as RhF5 in only some functionals (400 °C in RPBE), so that may be their error. Near or below the simulated amounts of F*, DFT's layers rebuild the face or react, so their saturation is unsure, and a real face may go on reacting.", "rev-vdW-DF2": 0.0, "r²SCAN+rVV10": 0.0, "optB88-vdW": 0.0, "RPBE": 0.0}, {"member": "RhH(CO)4", "note": "The precursor's carbon has no sink in the model's main runs, so any that stays shuts the face, and limits the growth by assumption. A lack of deposition by the precursor alone, or a window's upper end, is therefore no sign that it's stable. In the other limit, if its carbon can also become graphite with no barrier, which may be too easy, the precursor alone first goes on depositing at 75 °C in rev-vdW-DF2. Only bare C atoms and chains become graphite, so any other fragments can jam the face, and delay that by over 100 K.", "rev-vdW-DF2": 0.0, "r²SCAN+rVV10": 0.0, "optB88-vdW": 0.0, "RPBE": 0.0}, {"member": "RhH(PF3)4", "rev-vdW-DF2": 0.0, "r²SCAN+rVV10": 0.0, "optB88-vdW": 0.0, "RPBE": 0.0}, {"member": "[RhCl(CO)2]2", "note": "The precursor's carbon has no sink in the model's main runs, so any that stays shuts the face, and limits the growth by assumption. A lack of deposition by the precursor alone, or a window's upper end, is therefore no sign that it's stable. In the other limit, if its carbon can also become graphite with no barrier, which may be too easy, the precursor alone first goes on depositing at 250 °C in rev-vdW-DF2. Only bare C atoms and chains become graphite, so any other fragments can jam the face, and delay that by over 100 K. RhCl3 (which is assumed to be as volatile as RhI3) leaves as fast as its vapour pressure in the model allows at 475 to 650 °C in rev-vdW-DF2; 550 to 650 °C in r²SCAN+rVV10; 525 to 650 °C in optB88-vdW. That rate is an upper bound, and the pressure can be several powers of ten off, so any etching, onset or end of growth there is unsure. ", "rev-vdW-DF2": 0.0, "r²SCAN+rVV10": 0.0, "optB88-vdW": 0.0, "RPBE": 0.0}, {"member": "[RhCl(PF3)2]2", "note": "With shared crowding, 150 K. RhCl3 (which is assumed to be as volatile as RhI3) leaves as fast as its vapour pressure in the model allows at 550 to 625 °C in r²SCAN+rVV10; 525 °C in optB88-vdW. That rate is an upper bound, and the pressure can be several powers of ten off, so any etching, onset or end of growth there is unsure.", "rev-vdW-DF2": 0.0, "r²SCAN+rVV10": 0.0, "optB88-vdW": 0.0, "RPBE": 0.0}], "agreement": {"margin": 25.0, "all methods but RPBE": {"on_each_member's_sign": {"agree": 0, "disagree": 0, "too_close_to_tell": 22}, "on_each_pair's_order": {"agree": 0, "disagree": 0, "too_close_to_tell": 231}}, "all methods": {"on_each_member's_sign": {"agree": 0, "disagree": 0, "too_close_to_tell": 22}, "on_each_pair's_order": {"agree": 0, "disagree": 0, "too_close_to_tell": 231}}, "r²SCAN+rVV10 against rev-vdW-DF2": {"on_each_member's_sign": {"agree": 0, "disagree": 0, "too_close_to_tell": 22}, "on_each_pair's_order": {"agree": 0, "disagree": 0, "too_close_to_tell": 231}, "mean_difference": 0.0, "mean_absolute_difference_as_percent_of_the_mean_size": null, "mean_absolute_difference_in_changes_between_members_as_percent_of_their_mean_size": null}, "optB88-vdW against rev-vdW-DF2": {"on_each_member's_sign": {"agree": 0, "disagree": 0, "too_close_to_tell": 22}, "on_each_pair's_order": {"agree": 0, "disagree": 0, "too_close_to_tell": 231}, "mean_difference": 0.0, "mean_absolute_difference_as_percent_of_the_mean_size": null, "mean_absolute_difference_in_changes_between_members_as_percent_of_their_mean_size": null}, "RPBE against rev-vdW-DF2": {"on_each_member's_sign": {"agree": 0, "disagree": 0, "too_close_to_tell": 22}, "on_each_pair's_order": {"agree": 0, "disagree": 0, "too_close_to_tell": 231}, "mean_difference": 20.5, "mean_absolute_difference_as_percent_of_the_mean_size": null, "mean_absolute_difference_in_changes_between_members_as_percent_of_their_mean_size": null}}}]}